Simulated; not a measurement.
{"series": "Adsorption of the compounds SiX4 on Si(111), with one Cl on each top Si atom", "what_changes": "the ligands", "about": "These values are gathered from the members' own records, and the series may have further members that aren't given here. A pair of members is compared in the methods that have both. The methods disagree on it if two put it in opposite orders, each by more than any stated margin, and it's otherwise too close to tell if one is within that margin. Signs are counted likewise. A percentage is null where the mean size is within the margin. Agreement between methods doesn't show that they're right.", "quantities": [{"quantity": "adsorption energy, in eV", "methods_and_checks": ["Plane-wave PAW DFT, with one adsorbate in a periodic slab's cell. A learned potential proposed the poses, r²SCAN+rVV10 relaxed the best, and the other functionals took its lowest structure, which they relaxed again on metals and left as it was elsewhere, so another form may be lower in them. Each value is for the lowest structure found in which the adsorbate stays whole, counted from the clean slab and the free adsorbate, and is negative for binding. A member that reacted in every start, or in effect in its lowest structure, is missing. Reactions weren't searched for and no barrier was calculated, so a member with no remark on a lower product may be only metastable too. Members can also differ in their cell, as each one's coverage shows, and unlike surfaces in their slab's thickness and in how fully they're ended."], "members": [{"member": "SiH4", "note": "0.9 per nm²; no bond to the surface; its class is unchecked against measurements", "r²SCAN+rVV10": -0.14, "rev-vdW-DF2": -0.14, "RPBE-D3": -0.14, "HSE06-D3": -0.18, "ωB97M-V": -0.16}, {"member": "SiF4", "note": "0.9 per nm²; no bond to the surface; its class is unchecked against measurements", "r²SCAN+rVV10": -0.19, "rev-vdW-DF2": -0.14, "RPBE-D3": -0.15, "HSE06-D3": -0.18, "ωB97M-V": -0.18}, {"member": "SiCl4", "note": "0.9 per nm²; no bond to the surface; its class is unchecked against measurements", "r²SCAN+rVV10": -0.3, "rev-vdW-DF2": -0.28, "RPBE-D3": -0.27, "HSE06-D3": -0.37, "ωB97M-V": -0.35}, {"member": "SiMe4", "note": "0.9 per nm²; no bond to the surface; its class is unchecked against measurements", "r²SCAN+rVV10": -0.29, "rev-vdW-DF2": -0.29, "RPBE-D3": -0.31, "HSE06-D3": -0.35, "ωB97M-V": -0.34}, {"member": "Si(OEt)4", "note": "0.9 per nm²; no bond to the surface; its class is unchecked against measurements", "r²SCAN+rVV10": -0.62, "rev-vdW-DF2": -0.59, "RPBE-D3": -0.59, "HSE06-D3": -0.67, "ωB97M-V": -0.71}], "agreement": {"margin": 0.05, "all methods": {"on_each_member's_sign": {"agree": 5, "disagree": 0}, "on_each_pair's_order": {"agree": 8, "disagree": 0, "too_close_to_tell": 2}}, "rev-vdW-DF2 against r²SCAN+rVV10": {"on_each_member's_sign": {"agree": 5, "disagree": 0}, "on_each_pair's_order": {"agree": 8, "disagree": 0, "too_close_to_tell": 2}, "mean_difference": 0.02, "mean_absolute_difference_as_percent_of_the_mean_size": 6.5, "mean_absolute_difference_in_changes_between_members_as_percent_of_their_mean_size": 12.1}, "RPBE-D3 against r²SCAN+rVV10": {"on_each_member's_sign": {"agree": 5, "disagree": 0}, "on_each_pair's_order": {"agree": 8, "disagree": 0, "too_close_to_tell": 2}, "mean_difference": 0.016, "mean_absolute_difference_as_percent_of_the_mean_size": 7.8, "mean_absolute_difference_in_changes_between_members_as_percent_of_their_mean_size": 14.0}, "HSE06-D3 against r²SCAN+rVV10": {"on_each_member's_sign": {"agree": 5, "disagree": 0}, "on_each_pair's_order": {"agree": 8, "disagree": 0, "too_close_to_tell": 2}, "mean_difference": -0.042, "mean_absolute_difference_as_percent_of_the_mean_size": 14.9, "mean_absolute_difference_in_changes_between_members_as_percent_of_their_mean_size": 16.8}, "ωB97M-V against r²SCAN+rVV10": {"on_each_member's_sign": {"agree": 5, "disagree": 0}, "on_each_pair's_order": {"agree": 8, "disagree": 0, "too_close_to_tell": 2}, "mean_difference": -0.04, "mean_absolute_difference_as_percent_of_the_mean_size": 14.3, "mean_absolute_difference_in_changes_between_members_as_percent_of_their_mean_size": 21.5}}}]}